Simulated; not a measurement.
{"series": "Local modes of C_Si–P_Si in 4H-SiC, by charge", "what_changes": "the charge", "about": "These values are gathered from the members' own records, and the series may have further members that aren't given here. A pair of members is compared in the methods that have both. The methods disagree on it if two put it in opposite orders, each by more than any stated margin, and it's otherwise too close to tell if one is within that margin. Signs are counted likewise. A percentage is null where the mean size is within the margin. Agreement between methods doesn't show that they're right.", "quantities": [{"quantity": "the harmonic wavenumber of the highest local vibrational mode of the defect's light atoms and their neighbours, in cm⁻¹", "methods_and_checks": ["Plane-wave PAW DFT in VASP, by finite displacements, in cells of 64 to 224 sites. Each method relaxes the defect itself, on one fixed lattice. A mode counts as local only outside the host's phonon bands, so a defect with none may still vibrate faster than one whose mode lies in a gap between them. Another method's value is for the mode that is highest in r²SCAN, though it may not be that method's own highest. It's r²SCAN's value times their ratio, which may be from a smaller cell or fewer k-points. A small v is a vacancy. For modes of heavier atoms, r²SCAN passed a check against 45 measured lines in semiconductors, with none in an oxide. It found no mode for one. Its harmonic values of the rest were 2.0% off on average and 9% at worst, and its changes between defects in one host were 8% off, with the right sign in 269 of the 270 that were over 3%. HSE06 was about 2% off, and PBEsol and RPBE 3 to 4% too low."], "members": [{"member": "-1", "note": "In r²SCAN it lies 6% above the host's phonon bands, but so near them that the longest longitudinal optical waves, which the cell lacks, may reach it. The light atom with the largest share is P (12%), which is nearest to C at 1.70 Å and C at 1.83 Å.", "r²SCAN": 1012.0, "HSE06": 1020.0, "PBEsol": 992.0, "RPBE": 994.0}, {"member": "+1", "note": "In r²SCAN it lies in the gap between the host's phonon bands, from 627 to 740 cm⁻¹. It's mostly a motion of the atoms about the light ones.", "r²SCAN": 717.0, "HSE06": 731.0, "PBEsol": 716.0, "RPBE": 719.0}], "agreement": {"margin": 10.0, "all methods": {"on_each_member's_sign": {"agree": 2, "disagree": 0}, "on_each_pair's_order": {"agree": 1, "disagree": 0}}, "HSE06 against r²SCAN": {"on_each_member's_sign": {"agree": 2, "disagree": 0}, "on_each_pair's_order": {"agree": 1, "disagree": 0}, "mean_difference": 11.0, "mean_absolute_difference_as_percent_of_the_mean_size": 1.3, "mean_absolute_difference_in_changes_between_members_as_percent_of_their_mean_size": 2.0}, "PBEsol against r²SCAN": {"on_each_member's_sign": {"agree": 2, "disagree": 0}, "on_each_pair's_order": {"agree": 1, "disagree": 0}, "mean_difference": -10.5, "mean_absolute_difference_as_percent_of_the_mean_size": 1.2, "mean_absolute_difference_in_changes_between_members_as_percent_of_their_mean_size": 6.4}, "RPBE against r²SCAN": {"on_each_member's_sign": {"agree": 2, "disagree": 0}, "on_each_pair's_order": {"agree": 1, "disagree": 0}, "mean_difference": -8.0, "mean_absolute_difference_as_percent_of_the_mean_size": 1.2, "mean_absolute_difference_in_changes_between_members_as_percent_of_their_mean_size": 6.8}}}]}